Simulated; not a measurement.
{"series": "Local modes of C_O–Sn_Ga in β-Ga₂O₃, by charge", "what_changes": "the charge", "about": "These values are gathered from the members' own records, and the series may have further members that aren't given here. A pair of members is compared in the methods that have both. The methods disagree on it if two put it in opposite orders, each by more than any stated margin, and it's otherwise too close to tell if one is within that margin. Signs are counted likewise. A percentage is null where the mean size is within the margin. Agreement between methods doesn't show that they're right.", "quantities": [{"quantity": "the harmonic wavenumber of the highest local vibrational mode of the defect's light atoms and their neighbours, in cm⁻¹", "methods_and_checks": ["Plane-wave PAW DFT in VASP, by finite displacements, in cells of 64 to 224 sites. Each method relaxes the defect itself, on one fixed lattice. A mode counts as local only outside the host's phonon bands, so a defect with none may still vibrate faster than one whose mode lies in a gap between them. Another method's value is for the mode that is highest in r²SCAN, though it may not be that method's own highest. It's r²SCAN's value times their ratio, which may be from a smaller cell or fewer k-points. A small v is a vacancy. For modes of heavier atoms, r²SCAN passed a check against 45 measured lines in semiconductors, with none in an oxide. It found no mode for one. Its harmonic values of the rest were 2.0% off on average and 9% at worst, and its changes between defects in one host were 8% off, with the right sign in 269 of the 270 that were over 3%. HSE06 was about 2% off, and PBEsol and RPBE 3 to 4% too low."], "members": [{"member": "-1", "note": "In r²SCAN it lies 14% above the host's phonon bands. The light atom with the largest share is C (89%), which is nearest to Ga at 1.87 Å and Ga at 1.93 Å.", "r²SCAN": 919.0, "HSE06": 915.0, "PBEsol": 892.0, "RPBE": 917.0}, {"member": "+1", "note": "In r²SCAN it lies 4% above the host's phonon bands, but so near them that the longest longitudinal optical waves, which the cell lacks, may reach it. The light atom with the largest share is C (89%), which is nearest to O at 1.58 Å and Ga at 1.94 Å.", "r²SCAN": 842.0, "HSE06": 847.0, "PBEsol": 815.0, "RPBE": 828.0}], "agreement": {"margin": 10.0, "all methods": {"on_each_member's_sign": {"agree": 2, "disagree": 0}, "on_each_pair's_order": {"agree": 1, "disagree": 0}}, "HSE06 against r²SCAN": {"on_each_member's_sign": {"agree": 2, "disagree": 0}, "on_each_pair's_order": {"agree": 1, "disagree": 0}, "mean_difference": 0.5, "mean_absolute_difference_as_percent_of_the_mean_size": 0.5, "mean_absolute_difference_in_changes_between_members_as_percent_of_their_mean_size": 11.7}, "PBEsol against r²SCAN": {"on_each_member's_sign": {"agree": 2, "disagree": 0}, "on_each_pair's_order": {"agree": 1, "disagree": 0}, "mean_difference": -27.0, "mean_absolute_difference_as_percent_of_the_mean_size": 3.1, "mean_absolute_difference_in_changes_between_members_as_percent_of_their_mean_size": 0.0}, "RPBE against r²SCAN": {"on_each_member's_sign": {"agree": 2, "disagree": 0}, "on_each_pair's_order": {"agree": 1, "disagree": 0}, "mean_difference": -8.0, "mean_absolute_difference_as_percent_of_the_mean_size": 0.9, "mean_absolute_difference_in_changes_between_members_as_percent_of_their_mean_size": 15.6}}}]}